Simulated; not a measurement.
{"property": "how strain changes a point defect's energies", "host": "4H-SiC", "formula": "SiC", "defect": "an interstitial Au", "symbol": "Au_i", "method": "Plane-wave PAW DFT, in a supercell of 400 sites with one k-point at Γ, Gaussian smearing of 0.01 eV and no symmetry, at 0 K and without vibrations, dispersion or spin–orbit coupling. Each charge starts from its own lowest site, structure and spin, which a search of many sites, rebonded shapes and random moves had found in r²SCAN and HSE06, without strain. HSE06 relaxed the atoms to 0.005 eV/Å without strain, and to 0.01 at each strain of the series. DD-r²SCAN and r²SCAN each moved the atoms again, without strain. Each method has its own lattice and elastic constants, and its cutoff's middle is 390 eV in HSE06, 450 eV in DD-r²SCAN and 450 eV in r²SCAN. DD-r²SCAN is a dielectric-dependent global hybrid on r²SCAN, whose 15.1% of exact exchange is the inverse of r²SCAN's optical permittivity. G₀W₀ gives only the slope of the host's gap, on r²SCAN's orbitals and lattice and among 6×6×2 k-points. Each relaxed cell was searched for lower electronic states, with an open shell's net spin held. A strained one starts from the unstrained structure and magnetic order, so another form may come lower under strain. Dipoles come from the stress less the perfect supercell's, averaged over the defect's own symmetry. Charged formation energies have Kumagai and Oba's correction, with r²SCAN's static permittivity and its slope in the strain. Their dipoles take the band edge's own slope, in place of the program's estimated offset.", "known_error": "Against measurements, and as a share of their mean size, HSE06 missed the volumes of 12 dopants in Si, Ge, GaAs and diamond by 20% on average, the pressure shifts of 16 levels in Si, Ge, GaAs and InP by 19%, and the traceless dipoles of 6 defects in Si and diamond by 26%, with every clear sign right. Most of those levels' shifts are largely the band's own. No other host was checked, and so no oxide or nitride.", "definitions": "Strain and stress are positive in tension. The conventional cell's a lies along x and its b in the plane of x and y, and tensors are listed as xx, yy, zz, yz, xz and xy. The elastic dipole is minus the formation energy's slope in the strain, with the atoms' chemical potentials fixed. The relaxation volume is that energy's slope in the pressure, where 1 Å³ is 6.24 meV/GPa. It's the crystal's change of volume at a fixed number of sites. An atom's listed neighbours are only its nearest, and may leave out bonds that are over about a tenth longer. A charged defect's values depend on where its electrons go, and have the Fermi level tied to the valence band's top unless they name the conduction band. Where a strain splits either edge, dipoles and slopes take its mean, while the series takes the highest valence state and the lowest conduction one. Under biaxial strain the crystal is a film on the named plane with a free face, and under uniaxial stress a bar along the named direction with free sides, both by linear elasticity. Slopes are for the printed orientation under each equivalent plane or direction. The series takes at each sign the one that lowers the energy most, as if the defect could turn. Each charge is oriented and turned by itself, so the difference of two charges' printed slopes needn't be a level's. The values hold only for the printed form and its copies under the host's symmetry. Any form on an unlike site or along an unlike bond (basal instead of along c, or the reverse) wasn't strained, though it can lie close in energy and have slopes of the other sign.", "notes": ["At the charges +2, +1 and -1 the added Au has taken a site of Si, and the atom between the sites is the Si that it ousted."], "host_crystal": {"space_group": "P6_3mc", "a_b_c_Å": {"HSE06": [3.073, 3.073, 10.056], "DD-r²SCAN": [3.069, 3.069, 10.048], "r²SCAN": [3.078, 3.078, 10.077]}, "volume_per_atom_Å3": {"HSE06": 10.28, "DD-r²SCAN": 10.25, "r²SCAN": 10.33}, "bulk_modulus_GPa": {"HSE06": 233, "DD-r²SCAN": 235, "r²SCAN": 227}, "elastic_constants_in_HSE06_GPa": {"C11": 528, "C12": 115, "C13": 58, "C33": 577, "C44": 171, "C66": 207}, "band_gap_eV": {"HSE06": 3.15, "DD-r²SCAN": 3.51, "r²SCAN": 2.61}, "gap_under_pressure_meV_per_GPa": {"HSE06": 2.4, "DD-r²SCAN": 3.0, "r²SCAN": 2.2, "G₀W₀": 4.4}, "dipole_to_add_per_unit_charge_for_the_conduction_band_in_HSE06_eV": [-2.6, -2.6, 6.7, 0.0, 0.0, 0.0]}, "states": [{"charge": 2, "net_spin_μB": 1, "structure_in_HSE06": {"point_group_within_0.04_Å": "m", "in_words": "One Au has 2 C at 2.04 to 2.10 Å, 1 Si at 2.30 Å and 2 C at 2.36 Å, and lies 0.30 Å from a site of Si, which in the perfect crystal has 4 neighbours at a mean 1.89 Å. One Si lies between the sites, with 4 C at 1.84 to 1.90 Å, 1 Au at 2.30 Å and 4 Si at 2.40 to 2.41 Å. The host's other largest moves are C by 0.36 Å, C by 0.31 Å, C by 0.30 Å and C by 0.30 Å. The largest moments, in μB, are 0.26 on C and 0.19 on Au.", "nearest_atoms_Å": ["Au 0.00 0.91 0.70", "Si 0.00 -0.91 -0.70", "C -1.71 -0.36 -0.31", "C 1.71 -0.36 -0.31", "C 0.00 -1.06 -2.58", "C 0.00 -2.74 -0.17", "C 0.00 0.73 2.73", "C 0.00 2.77 -0.26", "Si -1.73 -0.15 -2.18", "Si 1.72 -0.15 -2.18", "Si -1.72 -2.04 0.56", "Si 1.71 -2.04 0.56"]}, "Bader_charges_and_volumes_in_HSE06": "Au -0.07 e and 17.7 Å³; Si +2.92 e and 3.5 Å³; the perfect host's C -2.87 e and 16.3 Å³; the perfect host's Si +2.87 e and 4.3 Å³", "elastic_dipole_eV": {"HSE06": [27.9, 24.9, 21.6, 2.6, 0.0, 0.0], "DD-r²SCAN": [28.4, 25.3, 22.2, 2.6, 0.0, 0.0], "r²SCAN": [28.5, 25.2, 21.9, 2.4, 0.0, 0.0]}, "relaxation_volume_Å3": {"HSE06": 17.1, "DD-r²SCAN": 17.2, "r²SCAN": 17.8}, "relaxation_volume_with_the_Fermi_level_at_the_conduction_band_Å3": {"HSE06": 17.8, "DD-r²SCAN": 18.2, "r²SCAN": 18.5}, "slopes_of_the_formation_energy": {"meV_per_%_of_biaxial_strain": {"(0 0 1)": {"HSE06": -484, "DD-r²SCAN": -497, "r²SCAN": -498}}, "meV_per_%_of_strain_under_uniaxial_stress": {"[1 0 0]": {"HSE06": -210, "DD-r²SCAN": -217, "r²SCAN": -220}, "[1 1 0], [0 1 0]": {"HSE06": -182, "DD-r²SCAN": -189, "r²SCAN": -189}}}}, {"charge": 1, "net_spin_μB": 0, "structure_in_HSE06": {"point_group_within_0.1_Å": "m", "in_words": "One Au has 2 C at 2.05 Å, 1 Si at 2.27 Å and 2 C at 2.42 Å, and lies 0.35 Å from a site of Si, which in the perfect crystal has 4 neighbours at a mean 1.89 Å. One Si lies between the sites, with 4 C at 1.83 to 1.94 Å, 1 Au at 2.27 Å and 4 Si at 2.40 to 2.41 Å. The host's other largest moves are C by 0.35 Å, C by 0.33 Å, C by 0.33 Å and C by 0.33 Å.", "nearest_atoms_Å": ["Au -0.80 -0.46 0.66", "Si 0.80 0.46 -0.66", "C -0.48 1.73 -0.33", "C 1.26 -1.28 -0.33", "C 0.96 0.56 -2.59", "C 2.42 1.40 -0.20", "C -0.54 -0.31 2.69", "C -2.36 -1.36 -0.31", "Si -0.67 1.60 -2.19", "Si 0.96 2.54 0.52", "Si 1.04 -1.38 -2.19", "Si 2.69 -0.44 0.52"]}, "Bader_charges_and_volumes_in_HSE06": "Au -0.20 e and 18.0 Å³; Si +2.88 e and 3.6 Å³", "elastic_dipole_eV": {"HSE06": [26.5, 26.7, 23.0, 0.4, 0.7, -0.2], "DD-r²SCAN": [26.9, 27.2, 23.6, 0.5, 0.8, -0.3], "r²SCAN": [26.8, 27.1, 23.6, 0.5, 0.9, -0.3]}, "relaxation_volume_Å3": {"HSE06": 17.5, "DD-r²SCAN": 17.7, "r²SCAN": 18.2}, "relaxation_volume_with_the_Fermi_level_at_the_conduction_band_Å3": {"HSE06": 17.9, "DD-r²SCAN": 18.2, "r²SCAN": 18.6}, "slopes_of_the_formation_energy": {"meV_per_%_of_biaxial_strain": {"(0 0 1)": {"HSE06": -486, "DD-r²SCAN": -499, "r²SCAN": -497}}, "meV_per_%_of_strain_under_uniaxial_stress": {"[1 0 0], [1 1 0]": {"HSE06": -191, "DD-r²SCAN": -197, "r²SCAN": -197}, "[0 1 0]": {"HSE06": -195, "DD-r²SCAN": -202, "r²SCAN": -203}}}}, {"charge": -1, "net_spin_μB": 0, "structure_in_HSE06": {"point_group_within_0.1_Å": "m", "in_words": "One Au has 2 C at 2.05 to 2.06 Å and 1 Si at 2.27 Å, and lies 0.42 Å from a site of Si, which in the perfect crystal has 4 neighbours at a mean 1.88 Å. One Si lies between the sites, with 3 C at 1.85 to 1.98 Å, 1 Au at 2.27 Å and 4 Si at 2.34 to 2.37 Å. The host's other largest moves are C by 0.41 Å, C by 0.36 Å, C by 0.32 Å and C by 0.32 Å.", "nearest_atoms_Å": ["Au 0.81 0.47 0.65", "Si -0.81 -0.47 -0.65", "C 0.48 -1.76 -0.37", "C -1.28 1.30 -0.37", "C -2.49 -1.44 -0.24", "C 0.51 0.29 2.67", "C 2.35 1.35 -0.41", "Si 0.52 -1.52 -2.26", "Si -1.06 1.21 -2.26", "Si -0.99 -2.56 0.45", "Si -2.71 0.42 0.45"]}, "Bader_charges_and_volumes_in_HSE06": "Au -0.21 e and 17.7 Å³; Si +1.76 e and 6.6 Å³", "elastic_dipole_eV": {"HSE06": [24.9, 25.4, 40.4, -0.4, -0.7, -0.4], "DD-r²SCAN": [25.3, 25.7, 41.6, -0.5, -0.9, -0.3], "r²SCAN": [24.8, 25.2, 40.6, -0.5, -0.9, -0.3]}, "relaxation_volume_Å3": {"HSE06": 20.9, "DD-r²SCAN": 21.1, "r²SCAN": 21.4}, "relaxation_volume_with_the_Fermi_level_at_the_conduction_band_Å3": {"HSE06": 20.5, "DD-r²SCAN": 20.6, "r²SCAN": 21.0}, "slopes_of_the_formation_energy": {"meV_per_%_of_biaxial_strain": {"(0 0 1)": {"HSE06": -422, "DD-r²SCAN": -434, "r²SCAN": -429}}, "meV_per_%_of_strain_under_uniaxial_stress": {"[1 0 0], [1 1 0]": {"HSE06": -165, "DD-r²SCAN": -171, "r²SCAN": -169}, "[0 1 0]": {"HSE06": -172, "DD-r²SCAN": -177, "r²SCAN": -176}}}}], "levels": [{"transition": "(+2/+1)", "above_the_valence_band_eV": {"HSE06": 0.55, "DD-r²SCAN": 0.72, "r²SCAN": 0.27}, "growth_of_its_distance_from_the_valence_band_meV_per_GPa": {"HSE06": 3, "DD-r²SCAN": 3, "r²SCAN": 3}, "growth_of_its_distance_from_the_conduction_band_meV_per_GPa": {"HSE06": 0, "DD-r²SCAN": 0, "r²SCAN": 0}}, {"transition": "(+1/-1)", "above_the_valence_band_eV": {"HSE06": 2.25, "DD-r²SCAN": 2.4, "r²SCAN": 1.81}, "growth_of_its_distance_from_the_valence_band_meV_per_GPa": {"HSE06": 11, "DD-r²SCAN": 11, "r²SCAN": 10}, "growth_of_its_distance_from_the_conduction_band_meV_per_GPa": {"HSE06": -8, "DD-r²SCAN": -8, "r²SCAN": -8}}], "agreement_of_the_methods": "Each of the defect's volumes and slopes has 3 methods. Of the 17 that aren't close to zero, they agree on every sign, and their range is a median 4% of the largest size. They agree on the order of the charges' volumes.", "series_in_HSE06": {"hydrostatic_pressure": {"volume_change_%": [-1.5, 0.0, 1.5], "pressure_GPa": [3.6, 0.0, -3.38], "band_gap_eV": [3.154, 3.146, 3.137], "charge_+2": {"change_in_formation_energy_meV": [379, 0, -367], "the_same_at_the_conduction_band_meV": [395, 0, -385], "mean_distance_from_Au_to_its_2_nearest_C_Å": [2.058, 2.066, 2.074]}, "charge_+1": {"change_in_formation_energy_meV": [387, 0, -375], "the_same_at_the_conduction_band_meV": [395, 0, -384], "mean_distance_from_Au_to_its_2_nearest_C_Å": [2.045, 2.051, 2.058]}, "charge_-1": {"change_in_formation_energy_meV": [461, 0, -448], "mean_distance_from_Au_to_its_2_nearest_C_Å": [2.05, 2.056, 2.063]}, "(+2/+1)_above_the_valence_band_eV": [0.56, 0.551, 0.543], "(+1/-1)_above_the_valence_band_eV": [2.29, 2.217]}, "biaxial_strain_on_(0 0 1)": {"strain_%": [-2.0, -1.0, 0.0, 1.0, 2.0], "stress_GPa": [-13.71, -6.58, 0.0, 6.06, 11.62], "volume_change_per_unit_strain": 1.8, "band_gap_eV": [2.986, 3.073, 3.146, 3.145, 3.042], "rise_of_the_valence_top_beyond_its_mean_slope_meV": [14, 3, 0, 62, 158], "charge_+2": {"change_in_formation_energy_meV": [993, 491, 0, -374, -718], "the_same_at_the_conduction_band_meV": [673, 345, 0, -375, -925], "mean_distance_from_Au_to_its_2_nearest_C_Å": [2.048, 2.057, 2.066, 2.074, 2.08]}, "charge_+1": {"change_in_formation_energy_meV": [1001, 494, 0, -420, -797], "the_same_at_the_conduction_band_meV": [841, 421, 0, -421, -901], "mean_distance_from_Au_to_its_2_nearest_C_Å": [2.04, 2.045, 2.051, 2.057, 2.063]}, "charge_-1": {"change_in_formation_energy_meV": [818, 416, 0, -487, -1012], "mean_distance_from_Au_to_its_2_nearest_C_Å": [2.045, 2.051, 2.056, 2.062, 2.067]}, "(+2/+1)_above_the_valence_band_eV": [0.56, 0.554, 0.551, 0.505, 0.472]}, "uniaxial_stress_along_[1 0 0]_unless_another_is_named": {"strain_%": [-1.0, 0.0, 1.0], "stress_GPa": [-5.12, 0.0, 4.87], "volume_change_per_unit_strain": 0.71, "band_gap_eV": [3.04, 3.146, 3.068], "rise_of_the_valence_top_beyond_its_mean_slope_meV": [55, 0, 50], "charge_+2": {"direction": ["[1 1 0]", null, "[1 0 0]"], "change_in_formation_energy_meV": [284, 0, -112], "the_same_at_the_conduction_band_meV": [72, 0, -268], "mean_distance_from_Au_to_its_2_nearest_C_Å": [2.061, 2.066, 2.067]}, "charge_+1": {"direction": ["[1 0 0]", null, "[0 1 0]"], "change_in_formation_energy_meV": [245, 0, -146], "the_same_at_the_conduction_band_meV": [139, 0, -224], "mean_distance_from_Au_to_its_2_nearest_C_Å": [2.048, 2.051, 2.052]}, "charge_-1": {"direction": ["[1 0 0]", null, "[0 1 0]"], "change_in_formation_energy_meV": [106, 0, -225], "mean_distance_from_Au_to_its_2_nearest_C_Å": [2.054, 2.056, 2.058]}, "(+2/+1)_above_the_valence_band_eV": [0.512, 0.551, 0.517]}}, "run_times": ["HSE06 relaxation and search for lower states of the perfect supercell, in the DFT code (400 atoms): 36 s on one H200.", "HSE06 relaxation and search for lower states, in the DFT code, 3 runs (401 atoms): 34 to 35 s each on one H200.", "HSE06 relaxations and searches for lower states under strain of the perfect supercell, in the DFT code, 4 runs (400 atoms): 63 to 113 s each on one H200.", "HSE06 relaxations and searches for lower states under strain of the perfect supercell, in the DFT code (400 atoms): 61 s on one H100.", "HSE06 relaxations and searches for lower states under strain, in the DFT code, 3 runs (401 atoms): 215 to 229 s each on one H200.", "DD-r²SCAN relaxation and search for lower states of the perfect supercell, in the DFT code (400 atoms): 45 s on one H100.", "DD-r²SCAN relaxation and search for lower states, in the DFT code, 3 runs (401 atoms): 46 to 54 s each on one H200.", "r²SCAN relaxation and search for lower states of the perfect supercell, in the DFT code (400 atoms): 122 s on 16 vCPUs (AMD EPYC).", "r²SCAN relaxation and search for lower states, in the DFT code, 3 runs (401 atoms): 141 to 222 s each on 16 vCPUs (AMD EPYC, Intel Xeon)."]}